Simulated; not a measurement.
{"formula": "K2Po5", "space_group": "C2/m", "property": "Bader charges", "method": {"name": "r²SCAN+rVV10, with Bader's analysis of the density", "program": "our DFT code", "known_error": "In our tests on over 100 crystals, our DFT code's and VASP's mean charges of an element differed by 0.01 e in the median, and by about 0.3 e at most, in perchlorates, where our DFT code's match a calculation with all the electrons."}, "notes": ["Sites are numbered by element in the order of the structure's list, and are given only where an element's atoms differ by 0.05 e or more.", "A Bader charge is not an oxidation state: in a salt it's usually smaller, and in an alloy it also counts how the atoms share the space.", "Our own script averages the atoms' charges, and gives any maximum of the density on a bond between two like atoms of a non-metal or metalloid to those atoms.", "Electrons between the atoms, as in an electride, count as an atom's unless the density has a maximum there.", "The values leave out spin–orbit coupling.", "The remaining notes are on the crystal's structure and ground state.", "Nearly all the compounds of Po from which the hull is built are copies of like elements' compounds, so a missing competing phase is likelier than usual."], "values": {"mean_charges_e": {"K": 0.8, "Po": -0.32}, "charges_of_unlike_sites_e": {"Po1": 0.03, "Po2": -0.41}, "mean_basin_volumes_Å3": {"K": 23.5, "Po": 46.6}}, "structure": {"cell": {"a": 11.324, "b": 9.051, "c": 6.13, "beta": 117.08}, "sites": [["K", "4i", 0.3038, 0, 0.6352], ["Po", "2a", 0, 0, 0], ["Po", "8j", 0.0986, 0.2594, 0.7732]], "relaxed_in": "r²SCAN+rVV10", "starting_structure": "a guess, made by putting other elements into another crystal's structure, with its cell estimated from like compounds, by learned potentials and a fit to DFT's volumes"}, "ground_state": {"method": "r²SCAN+rVV10", "program": "our DFT code", "energy_above_hull_meV_per_atom": 15, "magnetic_order": "none"}, "run_times": {"this_property": ["Our DFT code, r²SCAN+rVV10 single point with Bader charges (7 atoms, 320 k-points): 16 s on 16 vCPUs (AMD EPYC)."]}}